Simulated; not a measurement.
{"series": "Wet etching by HF with H₃O⁺, with 3 further water molecules: Si–SiH₃, with F or SiH₃ on the centre", "what_changes": "the number of SiH₃ groups on the centre", "about": "These values are gathered from the members' own records, and the series may have further members that aren't given here. A pair of members is compared in the methods that have both. The methods disagree on it if two put it in opposite orders, each by more than any stated margin, and it's otherwise too close to tell if one is within that margin. Signs are counted likewise. A percentage is null where the mean size is within the margin. Agreement between methods doesn't show that they're right.", "quantities": [{"quantity": "the free-energy barrier at 25 °C, in kJ/mol, as the largest rise from the separate reactants, their complex or an intermediate", "methods_and_checks": ["Each cluster is a free molecule, whose name gives the bond that breaks after a dash, or as atoms 1 and 2 of its SMILES, and one step's rate isn't a film's etch rate. The functionals' values are def2-TZVPD single points by PySCF 2.15.1, in SMD water unless another continuum is named, on B3LYP-D4's structures, which a learned potential proposed, and with B3LYP-D4's vibrations. Any CCSD(T) is Psi4 1.11's DLPNO, with MP2's correction to the basis limit and ωB97M-V's solvation. The separate reactants are the cluster alone, and the etchant with its waters, each at 1 mol/L but for water, which is pure. Every method's barrier is along the path whose top is the lowest found by ωB97M-V, though it may start from a minimum beside that path, and every method's highest free energy is on that same path, which needn't be the lowest by the other methods. These calculations missed their check against measurements. ωB97M-V's barriers are 13 kJ/mol (17%) off on average for molecules in water, and order 49 of 53 clearly different pairs rightly, but its differences are about as far off as the measured ones are large. Against films' etch rates it's 27 kJ/mol (30%) off for Si, Ge and their compounds, and 44 (54%) too low for metals' oxides. It orders only 24 of 35 clear pairs of films rightly, and wrongly makes nitride faster than silica in dilute HF, and Ge slower than Si in H₂O₂.", "The etchant's parts start together, and the cost of bringing them together from a dilute bath is left out."], "members": [{"member": "SiF₃–SiH₃", "note": "Associative. Its zero leaves out the coming together of HF and H₃O⁺ from a dilute bath, whose free energy is +21 kJ/mol by ωB97M-V at 1 mol/L, from three waters round each.", "ωB97M-V": 135.5, "PBE0-D3(BJ)": 142.3, "r²SCAN-D4": 130.1, "LC-ωPBE-D3(BJ)": 157.6, "CCSD(T)": 143.9, "ωB97M-V in C-PCM": 163.9}, {"member": "Si(SiH₃)F₂–SiH₃", "note": "Associative. Its zero leaves out the coming together of HF and H₃O⁺ from a dilute bath, whose free energy is +21 kJ/mol by ωB97M-V at 1 mol/L, from three waters round each.", "ωB97M-V": 107.1, "PBE0-D3(BJ)": 114.3, "r²SCAN-D4": 107.7, "LC-ωPBE-D3(BJ)": 125.5, "CCSD(T)": 119.3, "ωB97M-V in C-PCM": 141.4}, {"member": "Si(SiH₃)₂F–SiH₃", "note": "Associative. Its zero leaves out the coming together of HF and H₃O⁺ from a dilute bath, whose free energy is +21 kJ/mol by ωB97M-V at 1 mol/L, from three waters round each.", "ωB97M-V": 126.4, "PBE0-D3(BJ)": 137.1, "r²SCAN-D4": 132.2, "LC-ωPBE-D3(BJ)": 147.9, "ωB97M-V in C-PCM": 152.7}, {"member": "Si(SiH₃)₃–SiH₃", "note": "Direct. Its zero leaves out the coming together of HF and H₃O⁺ from a dilute bath, whose free energy is +21 kJ/mol by ωB97M-V at 1 mol/L, from three waters round each.", "ωB97M-V": 170.5, "PBE0-D3(BJ)": 178.2, "r²SCAN-D4": 176.4, "LC-ωPBE-D3(BJ)": 186.5, "ωB97M-V in C-PCM": 193.1}], "agreement": {"margin": 4.0, "all methods": {"on_each_member's_sign": {"agree": 4, "disagree": 0}, "on_each_pair's_order": {"agree": 5, "disagree": 0, "too_close_to_tell": 1}}, "PBE0-D3(BJ) against ωB97M-V": {"on_each_member's_sign": {"agree": 4, "disagree": 0}, "on_each_pair's_order": {"agree": 6, "disagree": 0}, "mean_difference": 8.1, "mean_absolute_difference_as_percent_of_the_mean_size": 6.0, "mean_absolute_difference_in_changes_between_members_as_percent_of_their_mean_size": 6.1}, "r²SCAN-D4 against ωB97M-V": {"on_each_member's_sign": {"agree": 4, "disagree": 0}, "on_each_pair's_order": {"agree": 5, "disagree": 0, "too_close_to_tell": 1}, "mean_difference": 1.72, "mean_absolute_difference_as_percent_of_the_mean_size": 3.3, "mean_absolute_difference_in_changes_between_members_as_percent_of_their_mean_size": 19.6}, "LC-ωPBE-D3(BJ) against ωB97M-V": {"on_each_member's_sign": {"agree": 4, "disagree": 0}, "on_each_pair's_order": {"agree": 6, "disagree": 0}, "mean_difference": 19.5, "mean_absolute_difference_as_percent_of_the_mean_size": 14.5, "mean_absolute_difference_in_changes_between_members_as_percent_of_their_mean_size": 10.7}, "ωB97M-V in C-PCM against ωB97M-V": {"on_each_member's_sign": {"agree": 4, "disagree": 0}, "on_each_pair's_order": {"agree": 6, "disagree": 0}, "mean_difference": 27.9, "mean_absolute_difference_as_percent_of_the_mean_size": 20.7, "mean_absolute_difference_in_changes_between_members_as_percent_of_their_mean_size": 18.7}, "CCSD(T) against ωB97M-V": {"on_each_member's_sign": {"agree": 2, "disagree": 0}, "on_each_pair's_order": {"agree": 1, "disagree": 0}, "mean_difference": 10.3, "mean_absolute_difference_as_percent_of_the_mean_size": 8.5, "mean_absolute_difference_in_changes_between_members_as_percent_of_their_mean_size": 13.4}}}, {"quantity": "the path's highest free energy above the separate reactants at 25 °C, in kJ/mol", "methods_and_checks": ["Each cluster is a free molecule, whose name gives the bond that breaks after a dash, or as atoms 1 and 2 of its SMILES, and one step's rate isn't a film's etch rate. The functionals' values are def2-TZVPD single points by PySCF 2.15.1, in SMD water unless another continuum is named, on B3LYP-D4's structures, which a learned potential proposed, and with B3LYP-D4's vibrations. Any CCSD(T) is Psi4 1.11's DLPNO, with MP2's correction to the basis limit and ωB97M-V's solvation. The separate reactants are the cluster alone, and the etchant with its waters, each at 1 mol/L but for water, which is pure. Every method's barrier is along the path whose top is the lowest found by ωB97M-V, though it may start from a minimum beside that path, and every method's highest free energy is on that same path, which needn't be the lowest by the other methods. These calculations missed their check against measurements. ωB97M-V's barriers are 13 kJ/mol (17%) off on average for molecules in water, and order 49 of 53 clearly different pairs rightly, but its differences are about as far off as the measured ones are large. Against films' etch rates it's 27 kJ/mol (30%) off for Si, Ge and their compounds, and 44 (54%) too low for metals' oxides. It orders only 24 of 35 clear pairs of films rightly, and wrongly makes nitride faster than silica in dilute HF, and Ge slower than Si in H₂O₂.", "The etchant's parts start together, and the cost of bringing them together from a dilute bath is left out."], "members": [{"member": "SiF₃–SiH₃", "ωB97M-V": 135.5, "PBE0-D3(BJ)": 142.3, "r²SCAN-D4": 130.1, "LC-ωPBE-D3(BJ)": 157.6, "CCSD(T)": 143.9, "ωB97M-V in C-PCM": 163.9}, {"member": "Si(SiH₃)F₂–SiH₃", "ωB97M-V": 107.1, "PBE0-D3(BJ)": 114.3, "r²SCAN-D4": 107.7, "LC-ωPBE-D3(BJ)": 125.5, "CCSD(T)": 119.3, "ωB97M-V in C-PCM": 141.4}, {"member": "Si(SiH₃)₂F–SiH₃", "ωB97M-V": 126.4, "PBE0-D3(BJ)": 137.1, "r²SCAN-D4": 132.2, "LC-ωPBE-D3(BJ)": 147.9, "ωB97M-V in C-PCM": 152.7}, {"member": "Si(SiH₃)₃–SiH₃", "ωB97M-V": 170.5, "PBE0-D3(BJ)": 178.2, "r²SCAN-D4": 176.4, "LC-ωPBE-D3(BJ)": 186.5, "ωB97M-V in C-PCM": 193.1}], "agreement": {"margin": 4.0, "all methods": {"on_each_member's_sign": {"agree": 4, "disagree": 0}, "on_each_pair's_order": {"agree": 5, "disagree": 0, "too_close_to_tell": 1}}, "PBE0-D3(BJ) against ωB97M-V": {"on_each_member's_sign": {"agree": 4, "disagree": 0}, "on_each_pair's_order": {"agree": 6, "disagree": 0}, "mean_difference": 8.1, "mean_absolute_difference_as_percent_of_the_mean_size": 6.0, "mean_absolute_difference_in_changes_between_members_as_percent_of_their_mean_size": 6.1}, "r²SCAN-D4 against ωB97M-V": {"on_each_member's_sign": {"agree": 4, "disagree": 0}, "on_each_pair's_order": {"agree": 5, "disagree": 0, "too_close_to_tell": 1}, "mean_difference": 1.72, "mean_absolute_difference_as_percent_of_the_mean_size": 3.3, "mean_absolute_difference_in_changes_between_members_as_percent_of_their_mean_size": 19.6}, "LC-ωPBE-D3(BJ) against ωB97M-V": {"on_each_member's_sign": {"agree": 4, "disagree": 0}, "on_each_pair's_order": {"agree": 6, "disagree": 0}, "mean_difference": 19.5, "mean_absolute_difference_as_percent_of_the_mean_size": 14.5, "mean_absolute_difference_in_changes_between_members_as_percent_of_their_mean_size": 10.7}, "ωB97M-V in C-PCM against ωB97M-V": {"on_each_member's_sign": {"agree": 4, "disagree": 0}, "on_each_pair's_order": {"agree": 6, "disagree": 0}, "mean_difference": 27.9, "mean_absolute_difference_as_percent_of_the_mean_size": 20.7, "mean_absolute_difference_in_changes_between_members_as_percent_of_their_mean_size": 18.7}, "CCSD(T) against ωB97M-V": {"on_each_member's_sign": {"agree": 2, "disagree": 0}, "on_each_pair's_order": {"agree": 1, "disagree": 0}, "mean_difference": 10.3, "mean_absolute_difference_as_percent_of_the_mean_size": 8.5, "mean_absolute_difference_in_changes_between_members_as_percent_of_their_mean_size": 13.4}}}]}